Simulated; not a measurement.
{"property": "local vibrational modes of a defect", "host": "monoclinic HfO₂", "formula": "HfO2", "defect": "Nb on a site of Hf paired with an interstitial H", "symbol": "Nb_Hf–H_i", "charge": "+1", "space_group_of_the_host": "P2_1/c", "series": ["Local modes of an interstitial H paired with another defect, in monoclinic HfO₂", "Local modes of Nb_Hf–H_i in monoclinic HfO₂, by charge", "Local modes of Nb_Hf–H_i(+1) across hosts"], "method": "Every value is calculated by DFT, and not measured, in the plane-wave PAW program VASP 6.6.1, and is in the meta-GGA r²SCAN unless it's under another method's name. The cell has 96 sites, on the lattice of r²SCAN in our DFT code, with one mean-value k-point, a cutoff of 500 eV and the PAW files H_GW, Hf_sv_GW, Nb_sv_GW and O_GW_new. Its charge has a uniform background, and its forces no correction for that. Each run began with a rough one in PBEsol, from neutral atoms, whose mismatch in charge can set off a BRMIX warning there. The form and spin that it starts from were the lowest at this charge in HSE06, in a search of many sites, shapes and spins in our DFT code, on an earlier build, in which this charge is stable for some Fermi levels. That leaves out states whose carrier spreads into the host's bands. Such a search misses a lower form in about 4% of cases. r²SCAN relaxed that start, and moved the light atom (H#1) by ±0.02 Å along three axes. The other force constants began as the perfect supercell's in r²SCAN, with guessed springs for new bonds. Those that a local mode needs were then calculated, by further moves along it, until at least 95% of it lay along calculated moves. That analysis is by our own code. To compare methods, the screened hybrid HSE06 and the GGAs PBEsol and RPBE were each set to relax the defect in that cell, and to move it there along the highest of those modes, up to three (only the highest of a degenerate set), allowing for a small change in their shape. All keep that one lattice. Each method's own would change its values. A stretch's anharmonic levels solve Schrödinger's equation on r²SCAN's curve along that mode alone. That leaves out its coupling to bends, rotation and the neighbours' own motion, which matters most for H between two atoms or in a strong hydrogen bond. There is no dispersion term, spin–orbit coupling, temperature or zero-point expansion of the lattice.", "lab_check": "For modes of H, r²SCAN passed a check against 43 measured lines, mostly stretches, in Si, Ge, III–V and II–VI compounds and oxides. Taking the anharmonic fundamental where one is given, it was 3.3% off on average and 12% at worst, and its changes between defects in one host were 15% off, with the right sign in all 61 that were over 3%. Ten of those stretches have only a harmonic value, which was 5% too high on average. With the same anharmonic shifts, HSE06 was about 4% off (mostly too high), PBEsol 6% (mostly too low) and RPBE 3%. Over both H and heavier atoms, 45 isotope shifts were 4.6% off. Most of the measured lines were read in abstracts, reviews and tables, and no mode in a gap of the host's bands was among them.", "known_error": "In 95 defects in oxides, nitrides and other crystals with wide gaps, a cell of about twice this size changed local modes by 0.5% on average and 2.6% at most, but for one that relaxed otherwise. A 2×2×2 k-mesh changed those of about 120 defects by 0.2% on average and 3% at most. Harder PAW files at 950 eV changed 115 defects' modes by 0.5% on average and 7% at most. Moving every atom changed three defects' by at most 0.2%. A mode near a band's edge can count as local in one cell and not in another, and one can be missed if it's weakly localised, above all in a gap, or if it lies mostly on a displaced neighbour. Under 1,000 cm⁻¹ HSE06's values, which come from its forces, are now and then rough. ", "definitions": "A local mode here lies outside the perfect crystal's phonon bands (over 1% above their top, or in a gap and 2.5% clear of them), and has at least 30% of its kinetic energy on the light atoms and their neighbours. The defect's other atoms may have modes of their own, which are given apart, and only where they were calculated and lie over 2% above the bands. The point group is that of the atoms within about 3 Å of the defect, to 0.05 Å. Modes that it makes degenerate are given as one, at their mean, since the cell's shape and its k-points can split them, and can lower the point group too. Wavenumbers are harmonic unless they're called anharmonic, and are for each element's commonest isotope. Whether a mode shows in infrared absorption or Raman scattering isn't calculated. A light atom's force constants and own wavenumbers are with every other atom held, along its three principal axes, and aren't lines of a spectrum. Its quartiles are those of the wavenumbers among which its kinetic energy along that axis is shared once all atoms move. Inside the host's bands these are rough, since they rest mostly on the perfect crystal's force constants, and are no sharp lines. A small v is a vacancy.", "notes": ["In the search this charge was stable over less than 0.15 eV of Fermi levels in HSE06 and not stable in r²SCAN, so it may not occur in equilibrium."], "structure_in_r²SCAN": {"shape": "One Nb lies on a 7-fold site of Hf, with 7 O at 2.06 to 2.20 Å and 1 H at 2.35 Å. One H lies between the sites, with 1 O at 0.98 Å. Those two atoms are 2.35 Å apart.", "point_group": "C1", "atoms_Å": {"H#1": "0.000 0.000 0.000", "O#2": "0.391 -0.769 -0.466", "Nb#3": "2.307 0.207 -0.377", "O#4": "0.996 1.605 0.366"}, "largest_force_left_eV/Å": 0.007}, "electrons_in_r²SCAN": {"net_spin_μB": 1, "moments_in_the_atoms'_spheres_μB": {"Nb#3": 0.71}, "least_gap_within_one_spin_at_the_k_point_eV": 0.8, "energies_of_other_net_spins_above_it_unrelaxed_eV": {"3 μB": 3.98}}, "top_of_the_host's_phonon_bands_in_r²SCAN": "820 cm⁻¹, from the force constants of a perfect cell of 144 sites. Those lack the long-range field of the longest longitudinal optical waves, which may lie higher, or in a gap. Without that field a gap among the optical bands can also close, and a mode in it then isn't listed.", "local_modes": [{"r²SCAN_wavenumber_cm⁻¹": 3449, "degeneracy": 1, "lies": "320% above the host's phonon bands", "motion": "It mainly stretches O#2–H#1.", "shares_of_its_kinetic_energy": {"H#1": 0.94, "O#2": 0.06}, "moves_for_a_longest_of_1": {"H#1": "-0.43 0.76 0.48", "O#2": "0.02 -0.05 -0.03"}, "changes_of_bonds_with_those_moves": {"H#1–O#2": 1.06, "H#1–Nb#3": 0.43}, "isotopes_in_r²SCAN": [{"change": "D in place of H at H#1", "wavenumber_cm⁻¹": 2509, "shift_cm⁻¹": -940.3, "ratio_of_H's_to_D's": 1.375}, {"change": "¹⁸O in place of ¹⁶O at O#2", "wavenumber_cm⁻¹": 3438, "shift_cm⁻¹": -10.9}], "anharmonic_in_r²SCAN": {"fundamental_cm⁻¹": 3236, "change_from_the_harmonic_%": -6.2, "first_overtone_cm⁻¹": 6242, "fundamental_with_D_cm⁻¹": 2398, "ratio_of_H's_to_D's": 1.35, "change_in_O#2–H#1_in_Å_and_energy_in_eV": ["-0.258 2.880", "-0.129 0.485", "0.000 0.000", "0.129 0.254", "0.258 0.753", "0.387 1.264", "0.517 1.691"], "notes": ["Of the terms that are left out, the neighbours' giving way to its mean pull would by itself lower it by roughly 2%."]}, "by_method_cm⁻¹": {"r²SCAN": 3449, "HSE06": 3526, "PBEsol": 3202, "RPBE": 3364}, "methods'_range_as_%_of_their_mean": 9.6}, {"r²SCAN_wavenumber_cm⁻¹": 966, "degeneracy": 1, "lies": "18% above the host's phonon bands", "motion": "H#1 moves across its bond to O#2: a bend, or wag.", "shares_of_its_kinetic_energy": {"H#1": 0.91, "O#2": 0.05}, "moves_for_a_longest_of_1": {"H#1": "-0.80 -0.56 0.22", "O#2": "0.03 0.05 -0.01"}, "changes_of_bonds_with_those_moves": {"H#1–Nb#3": 0.88}, "isotopes_in_r²SCAN": [{"change": "D in place of H at H#1", "no_value": "It then mixes with other modes, or no longer counts as local."}, {"change": "¹⁸O in place of ¹⁶O at O#2", "wavenumber_cm⁻¹": 964, "shift_cm⁻¹": -2.5}], "by_method_cm⁻¹": {"r²SCAN": 966, "HSE06": 990, "PBEsol": 924, "RPBE": 933}, "methods'_range_as_%_of_their_mean": 6.9}], "light_atoms_in_r²SCAN": [{"atom": "H#1", "neighbours_Å": {"O#2": 0.98, "Nb#3": 2.347}, "angle_between_them_°": 66, "nearest_N_O_or_F_that_it_faces": "O#4, at 1.92 Å from it and 2.59 Å from O#2, with an angle of 123° at the H", "principal_axes": [{"axis": "-0.43 0.76 0.48", "force_constant_eV/Å²": 41.6, "own_wavenumber_cm⁻¹": 3350, "quartiles_cm⁻¹": [3450, 3450, 3450]}, {"axis": "0.79 0.58 -0.20", "force_constant_eV/Å²": 3.25, "own_wavenumber_cm⁻¹": 937, "quartiles_cm⁻¹": [970, 970, 970]}, {"axis": "0.43 -0.29 0.85", "force_constant_eV/Å²": 2.22, "own_wavenumber_cm⁻¹": 774, "quartiles_cm⁻¹": [780, 810, 810]}], "harmonic_zero_point_energy_saved_by_D_meV": 89}], "bonds_by_method_Å": {"H#1–O#2": {"r²SCAN": 0.98, "HSE06": 0.977, "PBEsol": 1.001, "RPBE": 0.987}, "H#1···O#4": {"r²SCAN": 1.924, "HSE06": 1.916, "PBEsol": 1.853, "RPBE": 1.914}}, "host_crystal": {"primitive_cell_Å": ["5.1136 0.0000 -0.0068", "0.0000 5.1816 0.0000", "-0.8647 0.0000 5.2237"], "supercell_matrices": {"96 sites": [[0, 0, -2], [2, 0, 1], [-1, -2, 0]]}}, "run_times": ["r²SCAN relaxation, force constants and local modes, in VASP, in the small cell (97 atoms): 4,349 s on 32 vCPUs (AMD EPYC).", "HSE06 relaxation and displacements, in VASP, in the small cell (97 atoms): 12,720 s on 32 vCPUs (AMD EPYC).", "PBEsol relaxation and displacements, in VASP, in the small cell (97 atoms): 953 s on 32 vCPUs (AMD EPYC).", "RPBE relaxation and displacements, in VASP, in the small cell (97 atoms): 1,147 s on 32 vCPUs (AMD EPYC).", "r²SCAN single point at another spin, in VASP, in the small cell (97 atoms): 241 s on 32 vCPUs (AMD EPYC)."]}